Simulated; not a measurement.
{"material": "amorphous Si₉₅Sc₅ oxynitride with 33% N", "family": "silicate, aluminate and oxynitride glasses", "design": {"Al": 0, "Mg": 0, "Sr": 0, "La": 0, "Y": 0, "Sc": 5, "Ta": 0, "Ti": 0, "nitrogen": 33}, "nominal_atomic_percent": {"Si": 35.25, "Sc": 1.85, "O": 42.14, "N": 20.76}, "method": "One small cell of this glass, which a learned potential quenched from the melt. r²SCAN in the DFT code relaxed the atoms without spin, in a cell whose volume the potential had set, and HSE06 was run on the result. A gap lies between a cell's highest filled and lowest empty levels at Γ, so tail and defect states count. The formation energy is from the elements' crystals and O₂ and N₂ molecules, with no correction. The quench is many orders of magnitude faster than any real melt's, and the glass has no hydrogen or pores, so a deposited film may be denser or lighter. This composition may crystallise, unmix or lose nitrogen when it is really melted.", "check_against_measurements": "None of these values has been checked against measurements.", "atoms_in_the_cell": {"N": 16, "O": 33, "Sc": 2, "Si": 27}, "shows_crystalline_order": false, "formation_energy_ev_per_atom": -2.209, "r2scan_gap_ev": 2.389, "hse06_gap_ev": 3.598, "relaxation": {"converged": true, "steps": 5, "energy_change_ev": -0.16, "largest_force_left_ev_per_angstrom": 0.047}, "structure_from_the_learned_potential": {"cubic_cell_side_angstrom": 10.005, "positions_angstrom": {"N": [[6.914, 9.524, 3.282], [0.439, 3.649, 1.002], [4.542, 9.628, 1.616], [2.193, 3.014, 8.584], [1.823, 7.348, 7.134], [1.649, 4.77, 6.235], [6.538, 6.586, 3.332], [6.169, 1.483, 0.178], [6.843, 8.042, 5.727], [2.254, 3.934, 3.334], [3.368, 2.923, 5.936], [6.497, 3.703, 8.043], [5.157, 0.487, 6.424], [9.262, 3.933, 3.189], [9.134, 6.38, 6.773], [7.57, 3.867, 0.673]], "O": [[4.577, 8.715, 4.414], [6.661, 6.743, 8.042], [0.934, 8.46, 1.078], [8.397, 1.697, 1.927], [4.967, 4.583, 2.79], [8.422, 3.624, 5.948], [9.701, 9.932, 3.288], [3.459, 7.883, 9.335], [3.601, 0.85, 9.465], [4.306, 7.852, 6.802], [8.666, 9.709, 0.563], [0.375, 9.144, 5.794], [3.205, 7.322, 1.878], [0.969, 5.327, 8.797], [0.028, 8.822, 8.555], [8.226, 1.649, 4.445], [6.78, 9.09, 9.054], [4.002, 2.394, 1.585], [0.867, 6.054, 2.261], [7.972, 6.907, 0.405], [1.944, 0.243, 7.535], [1.504, 8.082, 3.688], [4.116, 5.923, 4.802], [3.608, 5.415, 7.898], [2.839, 4.561, 0.816], [5.912, 2.998, 5.383], [0.67, 2.547, 4.997], [5.541, 7.186, 0.478], [8.892, 7.686, 4.036], [1.03, 0.837, 9.894], [4.655, 1.259, 3.905], [6.555, 5.369, 5.736], [8.189, 1.665, 8.907]], "Sc": [[3.006, 7.408, 5.111], [6.86, 5.663, 1.471]], "Si": [[1.017, 8.913, 7.277], [2.192, 1.277, 8.808], [7.271, 7.947, 4.043], [1.603, 7.456, 2.116], [5.523, 5.54, 4.154], [0.791, 4.446, 2.514], [0.171, 9.466, 0.051], [4.766, 1.821, 5.507], [6.862, 3.784, 6.452], [2.874, 4.001, 7.27], [8.236, 0.659, 3.168], [9.136, 2.984, 4.652], [7.509, 6.674, 6.633], [4.187, 8.089, 0.811], [8.839, 3.23, 1.579], [0.637, 5.869, 7.215], [3.564, 3.848, 2.151], [1.993, 3.517, 5.029], [1.553, 4.123, 9.789], [7.035, 2.855, 9.356], [5.169, 9.843, 3.264], [7.45, 0.432, 9.707], [3.365, 7.051, 7.937], [6.869, 7.514, 9.437], [4.598, 1.15, 0.696], [0.07, 8.736, 4.277], [5.371, 8.931, 6.017]]}}, "structure_relaxed_by_dft": {"cubic_cell_side_angstrom": 10.005, "positions_angstrom": {"N": [[6.91, 9.528, 3.302], [0.441, 3.622, 0.994], [4.548, 9.634, 1.609], [2.215, 3.02, 8.595], [1.836, 7.346, 7.121], [1.619, 4.733, 6.272], [6.533, 6.577, 3.322], [6.176, 1.495, 0.175], [6.843, 8.04, 5.736], [2.246, 3.91, 3.348], [3.363, 2.917, 5.939], [6.442, 3.645, 8.021], [5.186, 0.521, 6.418], [9.27, 3.896, 3.189], [9.107, 6.357, 6.812], [7.577, 3.876, 0.671]], "O": [[4.578, 8.733, 4.411], [6.638, 6.759, 8.049], [0.913, 8.437, 1.064], [8.398, 1.678, 1.934], [4.965, 4.564, 2.816], [8.408, 3.639, 5.963], [9.698, 9.942, 3.319], [3.461, 7.891, 9.33], [3.631, 0.863, 9.443], [4.299, 7.872, 6.792], [8.666, 9.694, 0.528], [0.394, 9.136, 5.796], [3.188, 7.334, 1.868], [0.98, 5.346, 8.818], [0.056, 8.816, 8.541], [8.202, 1.652, 4.464], [6.78, 9.118, 9.045], [4.0, 2.408, 1.571], [0.859, 6.022, 2.251], [7.968, 6.903, 0.373], [1.977, 0.25, 7.526], [1.485, 8.045, 3.69], [4.102, 5.922, 4.789], [3.634, 5.421, 7.891], [2.842, 4.574, 0.837], [5.908, 3.02, 5.335], [0.653, 2.552, 5.026], [5.545, 7.202, 0.483], [8.882, 7.671, 4.038], [1.061, 0.813, 9.89], [4.668, 1.268, 3.89], [6.537, 5.368, 5.748], [8.208, 1.69, 8.919]], "Sc": [[3.056, 7.432, 5.091], [6.878, 5.671, 1.43]], "Si": [[1.051, 8.925, 7.274], [2.211, 1.277, 8.807], [7.261, 7.942, 4.046], [1.579, 7.431, 2.104], [5.527, 5.531, 4.162], [0.788, 4.397, 2.507], [0.169, 9.464, 0.032], [4.771, 1.837, 5.496], [6.842, 3.776, 6.45], [2.876, 4.006, 7.271], [8.237, 0.674, 3.189], [9.118, 2.975, 4.68], [7.491, 6.666, 6.644], [4.187, 8.097, 0.806], [8.829, 3.216, 1.586], [0.623, 5.86, 7.224], [3.559, 3.851, 2.174], [1.979, 3.509, 5.048], [1.558, 4.128, 9.793], [7.043, 2.876, 9.344], [5.162, 9.849, 3.264], [7.459, 0.463, 9.695], [3.368, 7.049, 7.927], [6.867, 7.551, 9.43], [4.609, 1.169, 0.688], [0.063, 8.722, 4.282], [5.391, 8.963, 6.044]]}}, "run_times": ["a learned potential's quench at 7 K/ps in LAMMPS, 4 melts to a run, 4 runs (396 to 399 atoms): 4,811 to 4,943 s each on 4 vCPUs (AMD EPYC).", "a learned potential's quench of 6 small cells in LAMMPS (81 atoms): 201 s on 4 vCPUs (Intel Xeon).", "r²SCAN relaxation, 6 runs (78 to 81 atoms): 22 to 87 s each on 16 vCPUs (AMD EPYC, Intel Xeon).", "r²SCAN single point, 6 runs (78 to 81 atoms): 6 to 14 s each on 16 vCPUs (AMD EPYC, Intel Xeon).", "HSE06 single point, 6 runs (78 to 81 atoms): 13 to 37 s each on 16 vCPUs (AMD EPYC, Intel Xeon)."]}